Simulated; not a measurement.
{"material": "amorphous Si₄₈Y₃₁La₁₃Ti₈ oxynitride with 32% N", "family": "silicate, aluminate and oxynitride glasses", "design": {"Al": 0, "Mg": 0, "Sr": 0, "La": 13, "Y": 31, "Sc": 0, "Ta": 0, "Ti": 8, "nitrogen": 32}, "nominal_atomic_percent": {"Si": 18.94, "Y": 12.23, "La": 5.13, "Ti": 3.16, "O": 41.17, "N": 19.37}, "method": "One small cell of this glass, which a learned potential quenched from the melt. r²SCAN in the DFT code relaxed the atoms without spin, in a cell whose volume the potential had set, and HSE06 was run on the result. A gap lies between a cell's highest filled and lowest empty levels at Γ, so tail and defect states count. The formation energy is from the elements' crystals and O₂ and N₂ molecules, with no correction. The quench is many orders of magnitude faster than any real melt's, and the glass has no hydrogen or pores, so a deposited film may be denser or lighter. This composition may crystallise, unmix or lose nitrogen when it is really melted.", "check_against_measurements": "None of these values has been checked against measurements.", "atoms_in_the_cell": {"La": 4, "N": 16, "O": 33, "Si": 16, "Ti": 2, "Y": 10}, "shows_crystalline_order": false, "formation_energy_ev_per_atom": -2.669, "r2scan_gap_ev": 2.585, "hse06_gap_ev": 3.703, "relaxation": {"converged": true, "steps": 11, "energy_change_ev": -0.151, "largest_force_left_ev_per_angstrom": 0.054}, "structure_from_the_learned_potential": {"cubic_cell_side_angstrom": 10.296, "positions_angstrom": {"La": [[4.545, 5.916, 7.614], [9.747, 9.512, 3.42], [7.993, 7.287, 5.938], [3.334, 1.743, 9.314]], "N": [[8.519, 3.937, 4.176], [4.78, 5.637, 0.029], [5.79, 8.298, 9.81], [5.636, 0.499, 3.501], [0.015, 6.123, 0.847], [0.356, 8.3, 9.315], [3.861, 2.907, 1.264], [0.053, 3.347, 0.943], [6.574, 4.6, 6.351], [7.752, 2.953, 8.362], [2.614, 6.829, 4.501], [8.322, 1.182, 4.879], [5.92, 0.963, 9.413], [1.164, 8.434, 1.786], [3.858, 7.963, 1.668], [9.973, 2.791, 6.487]], "O": [[8.884, 8.485, 1.201], [1.662, 4.481, 3.722], [3.341, 1.484, 4.66], [5.71, 7.574, 6.62], [1.148, 5.168, 6.29], [9.463, 7.235, 4.028], [5.799, 3.424, 4.123], [2.257, 4.914, 0.534], [7.346, 9.054, 4.567], [0.551, 0.035, 7.71], [3.856, 9.075, 4.712], [7.857, 1.323, 1.601], [9.067, 0.399, 9.566], [0.429, 1.937, 4.176], [3.383, 10.098, 7.827], [2.482, 7.886, 6.901], [6.971, 5.51, 8.827], [3.997, 5.376, 2.503], [3.01, 0.132, 2.546], [0.378, 0.838, 1.728], [2.624, 9.896, 10.279], [5.048, 3.295, 8.351], [7.193, 5.829, 1.302], [8.447, 9.168, 7.661], [1.306, 9.404, 5.02], [9.026, 5.213, 7.272], [3.284, 7.46, 9.28], [2.79, 2.448, 7.238], [6.168, 0.671, 6.258], [0.655, 4.388, 8.773], [6.8, 5.962, 4.069], [3.651, 4.714, 5.711], [6.484, 3.554, 0.264]], "Si": [[2.236, 5.237, 5.069], [6.958, 4.419, 4.708], [2.65, 9.196, 1.464], [7.597, 4.469, 7.671], [9.337, 2.583, 4.827], [6.844, 0.315, 4.729], [0.005, 7.842, 0.64], [2.445, 8.293, 5.324], [6.31, 2.577, 9.159], [6.436, 5.221, 0.061], [0.618, 4.703, 0.1], [4.018, 0.222, 3.868], [4.507, 7.444, 0.146], [9.759, 9.511, 8.607], [0.123, 4.288, 7.199], [3.82, 4.582, 1.076]], "Ti": [[9.477, 1.696, 0.777], [2.215, 8.812, 8.572]], "Y": [[1.768, 2.476, 2.528], [5.933, 2.385, 2.22], [1.524, 1.204, 6.086], [4.676, 2.781, 6.065], [4.868, 7.075, 3.634], [8.353, 1.201, 7.217], [7.171, 9.738, 0.429], [1.93, 6.385, 2.365], [5.453, 9.423, 7.847], [8.789, 5.693, 2.675]]}}, "structure_relaxed_by_dft": {"cubic_cell_side_angstrom": 10.296, "positions_angstrom": {"La": [[4.593, 5.899, 7.636], [9.725, 9.561, 3.391], [8.016, 7.264, 5.917], [3.365, 1.724, 9.337]], "N": [[8.547, 3.986, 4.164], [4.794, 5.627, 0.067], [5.776, 8.246, 9.744], [5.634, 0.493, 3.506], [0.038, 6.124, 0.84], [0.368, 8.351, 9.313], [3.887, 2.895, 1.295], [0.131, 3.316, 0.924], [6.596, 4.584, 6.346], [7.767, 2.95, 8.376], [2.58, 6.847, 4.51], [8.298, 1.234, 4.888], [5.93, 0.962, 9.462], [1.167, 8.439, 1.782], [3.857, 7.946, 1.666], [9.982, 2.82, 6.471]], "O": [[8.88, 8.467, 1.194], [1.653, 4.493, 3.729], [3.33, 1.482, 4.654], [5.652, 7.546, 6.54], [1.148, 5.178, 6.288], [9.445, 7.27, 4.041], [5.834, 3.403, 4.114], [2.287, 4.924, 0.57], [7.393, 9.095, 4.604], [0.33, 0.096, 7.6], [3.827, 9.089, 4.722], [7.919, 1.281, 1.632], [9.055, 0.395, 9.596], [0.399, 1.945, 4.144], [3.362, 10.071, 7.848], [2.385, 7.923, 6.89], [6.952, 5.5, 8.815], [4.0, 5.368, 2.539], [3.026, 0.137, 2.525], [0.402, 0.822, 1.685], [2.64, 9.861, 10.275], [5.054, 3.273, 8.363], [7.23, 5.865, 1.272], [8.321, 9.132, 7.755], [1.268, 9.423, 4.982], [9.039, 5.228, 7.305], [3.261, 7.419, 9.295], [2.811, 2.413, 7.221], [6.149, 0.691, 6.251], [0.698, 4.391, 8.767], [6.785, 5.964, 4.066], [3.66, 4.734, 5.683], [6.511, 3.557, 0.271]], "Si": [[2.231, 5.246, 5.067], [6.974, 4.422, 4.693], [2.652, 9.19, 1.467], [7.614, 4.464, 7.678], [9.331, 2.615, 4.818], [6.842, 0.336, 4.747], [0.009, 7.846, 0.631], [2.401, 8.319, 5.313], [6.325, 2.572, 9.175], [6.46, 5.221, 0.071], [0.657, 4.703, 0.104], [4.009, 0.224, 3.863], [4.522, 7.417, 0.156], [9.696, 9.503, 8.598], [0.13, 4.307, 7.208], [3.843, 4.566, 1.114]], "Ti": [[9.496, 1.673, 0.76], [2.236, 8.76, 8.594]], "Y": [[1.76, 2.497, 2.524], [5.97, 2.368, 2.216], [1.495, 1.22, 6.077], [4.68, 2.779, 6.073], [4.834, 7.023, 3.728], [8.394, 1.213, 7.222], [7.15, 9.693, 0.402], [1.942, 6.398, 2.348], [5.468, 9.413, 7.811], [8.815, 5.729, 2.67]]}}, "run_times": ["a learned potential's quench at 7 K/ps in LAMMPS, 4 melts to a run, 4 runs (398 to 403 atoms): 3,500 to 3,698 s each on 4 vCPUs (AMD EPYC).", "a learned potential's quench of 6 small cells in LAMMPS (81 atoms): 233 s on 4 vCPUs (AMD EPYC).", "r²SCAN relaxation, 6 runs (79 to 81 atoms): 55 to 120 s each on 16 vCPUs (Intel Xeon).", "r²SCAN single point, 6 runs (79 to 81 atoms): 10 to 19 s each on 16 vCPUs (Intel Xeon).", "HSE06 single point, 6 runs (79 to 81 atoms): 22 to 34 s each on 16 vCPUs (Intel Xeon)."]}